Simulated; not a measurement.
{"material": "R-3 MgPSe₃(0001) on P6₃/mmc Sc₂O₂S(0001)", "family": "junctions of semiconductors and insulators", "design": {"substrate": "Sc2O2S", "film": "MgPSe3", "fit": 1}, "method": "One abrupt interface between two stoichiometric slabs in vacuum, at 0 K, with the film strained to the substrate. Indices are on the axes of each space group's standard setting. Each crystal was relaxed beforehand in r²SCAN+rVV10 in VASP. The learned potential PET-MAD ranked its faces and endings, and with D3 chose the arrangement, and but for magnetic metals and some other magnets set the film's thinning and inner displacements and each slab's far face, which DFT holds as they are. r²SCAN+rVV10 in our DFT code (PAW, 480 eV, dipole correction) relaxed up to 6 Å on each side of the interface, and the same atoms of each slab alone, for up to three pairs of endings. The values are those of the pair with the highest work of separation less the cost of its two cuts, which is the potential's less what the bare slabs gain in DFT. Band edges are those of the unstrained bulk crystals in HSE06, plus any spin–orbit shift from r²SCAN in VASP, lined up by the atoms' potentials in each slab's middle, and followed to the interface along any field there.", "check_against_measurements": {"summary": "The valence offsets were compared with published measurements on 103 pairs, whatever face was measured, and the conduction offsets on 40, many of them derived from measured gaps. They were 0.91 and 0.93 eV off (root mean square). Half of the valence offsets were within 0.38 eV, but 19 missed by over 1 eV, and the worst by 3.9 eV. Sorted afterwards, those with a face that is said to be made neutral by a partly filled plane, or with a warning of a field, did no better than predicting no change, and those with a gap of over 6 eV were about 1.2 eV off. The work and the dipole are unchecked. About a fifth of the library was added after this comparison: most of its magnets, ordered alloys and semimetals, every crystal of over 24 atoms, and those with Pr, Nd or a noble gas.", "properties": {"valence offset": {"bar": "missed, with a mean error in a change of 0.92 eV, against a bar of 0.35 and 1.76 for predicting no change", "least_change_taken_as_resolved": "0.95 eV"}, "conduction offset": {"bar": "missed, with a mean error in a change of 0.70 eV, against a bar of 0.35 and 1.42 for predicting no change", "least_change_taken_as_resolved": "0.95 eV"}}}, "known_limit": "Our DFT code often warns that a k-mesh, which is shifted off Γ, lacks the crystal's symmetry. For 107 bulk crystals with that warning, the HSE06 gaps were within 0.1 eV of VASP's. Its effect on the slabs is untested.", "warnings": ["Nothing tests how far the two crystals would react in time, or whether this interface could be grown. Other faces, endings or oxygen contents can give very different values."], "substrate": {"formula": "Sc2O2S", "space_group": "P6_3/mmc", "lattice_lengths_A": [3.527, 3.527, 12.538], "face": "(0001)", "cells_in_the_ending": 1, "outer_planes_before_relaxing": "O, Sc at 0.5 Å, S at 2.3 Å", "on_the_relaxed_bare_face": "each element's outermost atom lies at a depth of 0.0 Å for O, 0.6 Å for Sc and 2.4 Å for S", "hse06_gap_eV": 3.24, "r2scan_rvv10_gap_without_spin_orbit_coupling_eV": 2.39, "spin_orbit_coupling_included": false, "bare_ionisation_energy_eV": 6.03, "bare_electron_affinity_eV": 2.78}, "film": {"formula": "MgPSe3", "space_group": "R-3", "lattice_lengths_A": [6.392, 6.392, 20.19], "face": "(0001)", "cells_in_the_ending": 1, "outer_planes_before_relaxing": "Se₃, P at 0.6 Å, Mg₂ at 1.7 Å, P at 2.8 Å", "on_the_relaxed_bare_face": "each element's outermost atom lies at a depth of 0.0 Å for Se, 0.6 Å for P and 1.8 Å for Mg", "note": "The lattice lengths are the unstrained crystal's, and the bare levels the strained film's.", "hse06_gap_eV": 3.0, "r2scan_rvv10_gap_without_spin_orbit_coupling_eV": 2.45, "spin_orbit_coupling_included": true, "bare_ionisation_energy_eV": 6.42, "bare_electron_affinity_eV": 3.42}, "fit": "1 cell of MgPSe₃(0001) on 3 of Sc₂O₂S(0001), with [11-20] along [1-100], in 32.3 Å² and 75 atoms; the film is strained by −4.4% and −4.4% in the plane and +3.0% along its normal", "values": {"valence_offset_eV": -1.07, "conduction_offset_eV": -1.31, "work_of_separation_J_per_m2": 0.4, "shortest_distance_across_A": 3.31, "interface_dipole_eV": -0.68, "alignment": "staggered (type II), with the lower conduction edge in MgPSe₃ and the higher valence edge in Sc₂O₂S"}, "standard_errors": {}, "definitions": {"valence_offset_eV": "The film's valence edge less the substrate's.", "conduction_offset_eV": "The film's conduction edge less the substrate's.", "work_of_separation_J_per_m2": "The energy to part the interface into two relaxed slabs, with the film still strained.", "shortest_distance_across_A": "The shortest distance between an atom of the substrate and one of the film.", "interface_dipole_eV": "How far joining raises the film's levels against the substrate's, from where a common vacuum level puts them."}, "search": ["the learned potential PET-MAD, with D3's dispersion, relaxed 32 placings, and has a work of separation of 0.51 J/m² for this one", "Sc₂O₂S ends, before relaxing and in one cell of its face, in O, Sc at 0.5 Å, S at 2.3 Å", "MgPSe₃ ends, before relaxing and in one cell of its face, in Se₃, P at 0.6 Å, Mg₂ at 1.7 Å, P at 2.8 Å"], "other_endings": [], "bonding": "shortest distance across 3.31 Å (Se–Sc, the film's atom first); contacts within 1.17 times their covalent radii and 0.7 Å of both atoms' shortest: Se–Sc 9.3 per nm² at 3.31 Å", "structure": {"cell_A": [[0.0, 6.11, 0.0], [-5.291, -3.055, 0.0], [0.0, 0.0, 50.4]], "symbols": "O Sc S Sc O O Sc S Sc O O Sc S Sc O O Sc S Sc O O Sc S Sc O O Sc S Sc O O Sc S Sc O O Sc S Sc O O Sc S Sc O Se Se Se P Mg Mg P Se Se Se Se Se Se P Mg Mg P Se Se Se Se Se Se P Mg Mg P Se Se Se", "substrate_atoms": 45, "positions_from_the_learned_potential_A": [[-3.53, 2.04, 6.61], [-1.77, 1.02, 7.19], [-3.53, -0.0, 8.97], [-1.77, 1.02, 10.76], [-3.53, 2.04, 11.27], [-1.76, 1.02, 12.91], [-3.53, 2.04, 13.43], [-3.53, 0.0, 15.22], [-3.53, 2.04, 17.01], [-1.76, 1.02, 17.54], [-3.53, 2.04, 19.16], [-1.76, 1.02, 19.69], [-3.53, -0.0, 21.47], [-1.76, 1.02, 23.26], [-3.53, 2.04, 23.79], [-0.0, 2.04, 6.61], [-3.53, -2.04, 7.19], [-0.0, -0.0, 8.97], [-3.53, -2.04, 10.76], [-0.0, 2.04, 11.27], [-3.53, -2.04, 12.91], [-0.0, 2.04, 13.43], [0.0, 0.0, 15.22], [-0.0, 2.04, 17.01], [-3.53, -2.04, 17.54], [-0.0, 2.04, 19.16], [-3.53, -2.04, 19.69], [-0.0, 6.11, 21.47], [-3.53, 4.07, 23.25], [-5.29, -1.02, 23.78], [-1.77, -1.02, 6.61], [-0.0, 4.07, 7.19], [-1.77, 3.05, 8.97], [-0.0, 4.07, 10.76], [-1.77, -1.02, 11.27], [-0.0, 4.07, 12.91], [-1.76, 5.09, 13.43], [-1.76, 3.05, 15.22], [-1.76, 5.09, 17.01], [-0.0, 4.07, 17.54], [-1.76, 5.09, 19.16], [-0.0, 4.07, 19.69], [-1.76, 3.05, 21.47], [-5.29, 1.02, 23.26], [-1.76, 5.09, 23.8], [-3.51, 0.01, 43.79], [-0.01, 6.07, 43.79], [-1.81, 3.06, 43.79], [-0.02, 2.03, 43.14], [-1.78, -1.02, 42.02], [-3.55, 2.03, 42.02], [-0.02, 2.03, 40.91], [-1.81, 0.99, 40.26], [-0.02, 4.1, 40.26], [-3.51, 4.05, 40.26], [-1.75, 3.07, 36.91], [-3.53, -0.05, 36.91], [-0.05, -0.0, 36.91], [-3.54, 2.03, 36.26], [-0.01, 2.03, 35.16], [-1.78, 5.08, 35.13], [-3.54, 2.02, 34.03], [-0.04, 4.03, 33.38], [-3.55, -2.01, 33.38], [-1.74, 1.0, 33.38], [-5.27, -3.04, 30.01], [-1.77, 3.01, 30.01], [-3.57, 0.01, 30.01], [-1.77, 5.08, 29.37], [-3.54, 2.03, 28.28], [-0.01, 2.03, 28.27], [-1.78, 5.08, 27.15], [-3.58, 4.04, 26.52], [-1.78, 1.05, 26.52], [-5.26, 0.99, 26.52]], "relaxed_positions_A": [[-3.53, 2.04, 6.61], [-1.77, 1.02, 7.19], [-3.53, -0.0, 8.97], [-1.77, 1.02, 10.76], [-3.53, 2.04, 11.27], [-1.76, 1.02, 12.91], [-3.53, 2.04, 13.43], [-3.53, 0.0, 15.22], [-3.53, 2.04, 17.01], [-1.76, 1.02, 17.54], [-3.53, 2.04, 19.16], [-1.76, 1.02, 19.68], [-3.53, -0.0, 21.47], [-1.77, 1.02, 23.25], [-3.53, 2.04, 23.8], [-0.0, 2.04, 6.61], [-3.53, -2.04, 7.19], [-0.0, -0.0, 8.97], [-3.53, -2.04, 10.76], [-0.0, 2.04, 11.27], [-3.53, -2.04, 12.91], [0.0, 2.04, 13.43], [0.0, 0.0, 15.22], [0.0, 2.04, 17.01], [-3.53, -2.04, 17.54], [-0.0, 2.04, 19.16], [-3.53, -2.04, 19.68], [-0.0, 6.11, 21.47], [-3.53, 4.07, 23.25], [-5.29, -1.02, 23.8], [-1.77, -1.02, 6.61], [-0.0, 4.07, 7.19], [-1.77, 3.05, 8.97], [-0.0, 4.07, 10.76], [-1.77, -1.02, 11.27], [0.0, 4.07, 12.91], [-1.76, 5.09, 13.43], [-1.76, 3.05, 15.22], [-1.76, 5.09, 17.01], [0.0, 4.07, 17.54], [-1.76, 5.09, 19.16], [-0.0, 4.07, 19.68], [-1.76, 3.06, 21.47], [-5.29, 1.02, 23.25], [-1.77, 5.09, 23.82], [-3.51, 0.02, 43.84], [-0.01, 6.07, 43.84], [-1.81, 3.07, 43.84], [-0.01, 2.03, 43.19], [-1.78, -1.02, 42.08], [-3.54, 2.04, 42.07], [-0.01, 2.03, 40.97], [-1.81, 1.0, 40.32], [-0.02, 4.11, 40.32], [-3.51, 4.06, 40.32], [-1.75, 3.07, 36.96], [-3.52, -0.04, 36.96], [-0.04, 0.0, 36.96], [-3.54, 2.03, 36.31], [-0.01, 2.03, 35.21], [-1.77, 5.08, 35.18], [-3.54, 2.03, 34.08], [-0.04, 4.04, 33.43], [-3.55, -2.01, 33.43], [-1.74, 1.0, 33.43], [-5.27, -3.04, 30.07], [-1.76, 3.01, 30.07], [-3.57, 0.01, 30.07], [-1.77, 5.09, 29.41], [-3.53, 2.03, 28.32], [-0.01, 2.03, 28.31], [-1.77, 5.09, 27.18], [-3.57, 4.04, 26.56], [-1.77, 1.06, 26.56], [-5.25, 0.99, 26.56]], "largest_force_eV_per_A": 0.058}, "run_times": ["structure search with the learned potential PET-MAD and D3 (75 atoms): 156 s on 16 vCPUs (AMD EPYC).", "r²SCAN+rVV10 potentials and edges of a bulk crystal in our DFT code, 2 runs (10 atoms): 7 s each on 16 vCPUs (AMD EPYC, Intel Xeon).", "HSE06 band edges of a bulk crystal in our DFT code, 2 runs (10 atoms): 10 to 19 s each on 16 vCPUs (AMD EPYC, Intel Xeon).", "r²SCAN+rVV10 relaxation of a slab in our DFT code, 3 runs (30 to 75 atoms): 27 to 253 s each on 16 vCPUs (Intel Xeon).", "r²SCAN+rVV10 single point of a slab in our DFT code, 3 runs (30 to 75 atoms): 25 to 88 s each on 16 vCPUs (Intel Xeon)."]}